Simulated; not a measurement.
{"formula": "Cu3Cr4S8", "space_group": "R3m", "property": "plasma frequency and Fermi velocity", "method": {"name": "r²SCAN", "program": "The DFT code and BoltzTraP2 26.3.1", "known_error": "In our tests on 28 metals, its plasma frequencies missed the measured ones by 13% in the median and were mostly too high, most of all in the magnets Fe and FeSn, at 1.7 and 2.6 times the measured."}, "notes": ["BoltzTraP2 interpolated the bands from 231 irreducible k-points. The sums over the Fermi surface are at 300 K, without spin–orbit coupling. The plasma frequency is Drude's, unscreened. All electrons are taken to have one mean free path λ, which isn't calculated. Correlations that make electrons heavier are left out.", "These are the figures of the magnetic order that is given, and can change much with that order.", "The remaining notes are on the crystal's structure and ground state.", "Without a U, r²SCAN can turn an insulating sulfide or selenide with moments into a metal, as r²SCAN did GaV₄S₈ in our tests, though most such metals had no gap in HSE06 either.", "r²SCAN can give a metal moments that are too large, or that the real one lacks, and can choose the wrong order."], "structure": {"cell": {"a": 7.003, "c": 18.037}, "sites": [["Cu", "9b", 0.1654, 0.8346, 0], ["Cr", "3a", 0, 0, 0.8053], ["Cr", "9b", 0.1729, 0.8271, 0.1466], ["S", "3a", 0, 0, 0.0642], ["S", "3a", 0, 0, 0.5515], ["S", "9b", 0.1659, 0.8341, 0.3989], ["S", "9b", 0.1654, 0.8346, 0.8783]], "relaxed_in": "r²SCAN", "starting_structure": "a guess, made by putting other elements into another crystal's structure, and relaxing or resizing it with learned potentials"}, "values": {"plasma_frequency_eV": 1.33, "rms_fermi_velocity_1e5_m_per_s": 1.8, "resistivity_times_mean_free_path_1e-16_ohm_m2": 56.1, "lowest_plasma_frequency_eV": 1.16, "highest_plasma_frequency_eV": 1.41, "resistivity_times_mean_free_path_along_best_axis_1e-16_ohm_m2": 51.1, "resistivity_times_mean_free_path_along_worst_axis_1e-16_ohm_m2": 69.6, "spin_polarisation_of_current_percent": 89}, "ground_state": {"method": "r²SCAN", "program": "dft", "energy_above_hull_meV_per_atom": 34, "magnetic_order": "ferromagnetic"}, "notes_on_the_results": {"notes": ["The plasma frequency is 1.41 eV in the ab plane and 1.16 along c, with a root mean square of 1.33.", "The resistivity times λ is 51.1 × 10⁻¹⁶ Ω m² in the ab plane and 69.6 along c, with a harmonic mean of 56.1.", "The mean plasma frequency is 1.29 eV for the majority spin and 0.32 eV for the minority spin, which add in squares. In these sums the two spins have 0.33 and 0.02 states per eV and atom, with root-mean-square velocities of 1.80 and 1.81 × 10⁵ m/s. With one relaxation time, the current's spin polarisation is 89%, in favour of the majority spin."]}, "run_times": {"this_property": ["r²SCAN single point with band energies, 5 runs (15 atoms, 8×8×8 k-mesh, spin-polarised): from 32 s (bands at 111 k-points) to 2.1 min (bands at 320 k-points) on 16 vCPUs, summing to 5.7 min.", "BoltzTraP2, band interpolation and Boltzmann transport, 3 runs (15 atoms, 7 bands): from 3 s (44 irreducible k-points) to 3 s (231 irreducible k-points) on 4 vCPUs (Intel Xeon), summing to 9 s.", "Together these used 92 vCPU-minutes."]}}